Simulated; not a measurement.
{"material": "amorphous Si₇₂Sc₁₅Ti₇Ta₆ oxynitride with 37% N", "family": "silicate, aluminate and oxynitride glasses", "design": {"Al": 0, "Mg": 0, "Sr": 0, "La": 0, "Y": 0, "Sc": 15, "Ta": 6, "Ti": 7, "nitrogen": 37}, "nominal_atomic_percent": {"Si": 27.17, "Sc": 5.66, "Ti": 2.64, "Ta": 2.26, "O": 39.23, "N": 23.04}, "method": "One small cell of this glass, which a learned potential quenched from the melt. r²SCAN in the DFT code relaxed the atoms without spin, in a cell whose volume the potential had set, and HSE06 was run on the result. A gap lies between a cell's highest filled and lowest empty levels at Γ, so tail and defect states count. The formation energy is from the elements' crystals and O₂ and N₂ molecules, with no correction. The quench is many orders of magnitude faster than any real melt's, and the glass has no hydrogen or pores, so a deposited film may be denser or lighter. This composition may crystallise, unmix or lose nitrogen when it is really melted.", "check_against_measurements": "None of these values has been checked against measurements.", "atoms_in_the_cell": {"N": 18, "O": 31, "Sc": 5, "Si": 22, "Ta": 1, "Ti": 2}, "shows_crystalline_order": false, "formation_energy_ev_per_atom": -2.303, "r2scan_gap_ev": 2.467, "hse06_gap_ev": 3.526, "relaxation": {"converged": true, "steps": 8, "energy_change_ev": -0.219, "largest_force_left_ev_per_angstrom": 0.044}, "structure_from_the_learned_potential": {"cubic_cell_side_angstrom": 10.065, "positions_angstrom": {"N": [[4.576, 9.87, 7.667], [8.673, 3.991, 5.957], [6.587, 1.82, 0.861], [1.052, 7.786, 0.1], [2.594, 5.383, 3.946], [1.15, 0.226, 3.979], [9.314, 8.589, 8.258], [3.223, 2.468, 4.277], [7.329, 0.08, 9.124], [5.05, 0.543, 3.196], [3.496, 7.785, 9.057], [2.887, 8.671, 1.966], [0.802, 3.038, 3.801], [8.632, 8.822, 0.973], [3.153, 5.012, 8.386], [0.941, 3.092, 8.285], [3.228, 5.985, 1.059], [4.666, 6.637, 3.611]], "O": [[5.298, 1.364, 5.717], [6.812, 8.325, 3.611], [9.329, 8.912, 5.509], [1.4, 6.895, 7.557], [8.6, 6.662, 6.633], [3.097, 0.448, 9.786], [5.33, 9.3, 0.584], [8.29, 3.963, 2.339], [5.767, 2.161, 8.258], [6.866, 6.058, 2.205], [8.361, 0.794, 4.041], [6.18, 2.877, 3.856], [5.348, 4.72, 9.866], [4.439, 4.122, 2.262], [3.379, 2.343, 7.378], [2.01, 4.202, 6.125], [6.695, 5.075, 7.483], [9.506, 6.211, 1.548], [8.216, 2.578, 8.613], [6.999, 8.86, 6.703], [0.456, 8.029, 2.819], [6.381, 7.131, 9.008], [2.346, 1.379, 1.936], [7.789, 5.093, 10.012], [6.95, 5.874, 4.858], [3.771, 6.72, 6.347], [1.734, 9.423, 7.91], [2.491, 8.06, 4.586], [9.999, 0.751, 9.825], [9.749, 1.424, 6.067], [3.006, 3.264, 0.178]], "Sc": [[6.233, 3.471, 1.909], [8.771, 3.011, 4.139], [6.999, 9.952, 1.63], [1.589, 1.879, 9.933], [6.656, 9.852, 4.871]], "Si": [[2.686, 7.527, 0.595], [0.845, 8.123, 8.466], [3.22, 9.436, 8.55], [8.531, 8.251, 6.789], [7.723, 5.363, 6.22], [2.133, 3.854, 4.551], [9.89, 7.777, 1.343], [6.535, 5.507, 9.037], [4.86, 1.976, 4.194], [4.718, 1.462, 7.281], [8.914, 9.66, 9.565], [9.739, 0.297, 4.89], [2.381, 3.65, 7.608], [1.761, 8.783, 3.341], [6.355, 6.754, 3.621], [3.376, 6.714, 4.76], [1.844, 1.73, 3.465], [6.975, 1.761, 9.28], [3.736, 5.502, 2.644], [3.676, 4.689, 10.001], [8.189, 5.355, 1.504], [3.002, 6.579, 7.789]], "Ta": [[3.973, 0.161, 1.608]], "Ti": [[5.974, 8.882, 8.682], [9.442, 2.826, 7.293]]}}, "structure_relaxed_by_dft": {"cubic_cell_side_angstrom": 10.065, "positions_angstrom": {"N": [[4.579, 9.908, 7.725], [8.685, 3.971, 5.957], [6.646, 1.857, 0.857], [1.049, 7.825, 0.093], [2.6, 5.369, 3.933], [1.17, 0.212, 4.001], [9.305, 8.597, 8.243], [3.243, 2.481, 4.29], [7.307, 0.09, 9.14], [5.012, 0.537, 3.157], [3.464, 7.783, 9.032], [2.882, 8.624, 1.976], [0.81, 3.014, 3.796], [8.618, 8.833, 0.968], [3.133, 5.008, 8.376], [0.983, 3.059, 8.307], [3.194, 5.96, 1.051], [4.657, 6.646, 3.602]], "O": [[5.339, 1.329, 5.703], [6.829, 8.314, 3.703], [9.3, 8.91, 5.491], [1.378, 6.895, 7.553], [8.597, 6.653, 6.616], [3.029, 0.417, 9.798], [5.29, 9.293, 0.561], [8.278, 4.013, 2.354], [5.781, 2.195, 8.249], [6.884, 6.11, 2.232], [8.4, 0.827, 4.095], [6.205, 2.829, 3.829], [5.325, 4.745, 9.849], [4.454, 4.129, 2.264], [3.413, 2.378, 7.298], [1.957, 4.199, 6.118], [6.719, 5.071, 7.512], [9.534, 6.214, 1.51], [8.24, 2.582, 8.613], [7.006, 8.87, 6.703], [0.446, 8.025, 2.808], [6.377, 7.151, 9.005], [2.383, 1.352, 1.977], [7.751, 5.11, 10.05], [6.909, 5.833, 4.882], [3.753, 6.695, 6.341], [1.731, 9.419, 7.857], [2.468, 8.042, 4.605], [9.999, 0.739, 9.795], [9.803, 1.385, 6.132], [3.042, 3.231, 0.165]], "Sc": [[6.255, 3.507, 1.918], [8.77, 3.046, 4.137], [6.973, 10.002, 1.558], [1.542, 1.913, 9.973], [6.724, 9.845, 4.882]], "Si": [[2.677, 7.503, 0.568], [0.842, 8.138, 8.452], [3.192, 9.443, 8.536], [8.532, 8.241, 6.781], [7.727, 5.337, 6.227], [2.126, 3.857, 4.549], [9.881, 7.792, 1.328], [6.522, 5.53, 9.05], [4.87, 1.951, 4.175], [4.744, 1.486, 7.26], [8.908, 9.652, 9.556], [9.772, 0.298, 4.932], [2.384, 3.647, 7.584], [1.751, 8.761, 3.356], [6.346, 6.752, 3.655], [3.365, 6.695, 4.756], [1.872, 1.718, 3.503], [6.985, 1.796, 9.273], [3.743, 5.496, 2.632], [3.661, 4.675, 9.986], [8.193, 5.402, 1.523], [2.97, 6.566, 7.775]], "Ta": [[3.925, 0.126, 1.585]], "Ti": [[5.974, 8.901, 8.685], [9.485, 2.796, 7.319]]}}, "run_times": ["a learned potential's quench at 7 K/ps in LAMMPS, 4 melts to a run, 4 runs (400 to 403 atoms): 4,776 to 5,727 s each on 4 vCPUs (AMD EPYC).", "a learned potential's quench of 6 small cells in LAMMPS (82 atoms): 373 s on 4 vCPUs (AMD EPYC).", "r²SCAN relaxation, 6 runs (77 to 82 atoms): 51 to 88 s each on 16 vCPUs (AMD EPYC, Intel Xeon).", "r²SCAN single point, 6 runs (77 to 82 atoms): 9 to 15 s each on 16 vCPUs (Intel Xeon).", "HSE06 single point, 6 runs (77 to 82 atoms): 15 to 36 s each on 16 vCPUs (Intel Xeon)."]}